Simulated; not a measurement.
{"formula": "CdPoI", "space_group": "C2/m", "property": "band gap", "method": {"name": "HSE06, without phonons or spin–orbit coupling, but for the values that name the coupling", "program": "dft", "known_error": "We have no test against measurement on compounds of Po or At, and in our tests on 56 of Tl, Pb or Bi, HSE06 without spin–orbit coupling missed the measured gap by 0.5 eV on average, and was usually too wide."}, "notes": ["HSE06's band edges were sought on its k-mesh, at points where the ground state's bands lie at or near their edges, and where its own levels pointed to a narrower gap. So a place that symmetry doesn't fix is usually taken from those bands, and is only rough.", "The change that spin–orbit coupling makes to the gap is from HSE06 made self-consistent with it.", "In our tests on 16 gaps under 4 eV, HSE06 with the coupling was 0.2 eV narrower than measured on average, and it can be 1 eV narrower in an ionic crystal.", "Coordinates of k are in the reciprocal axes of the conventional cell.", "The remaining notes are on the crystal's structure and ground state.", "Nearly all the compounds of Po from which the hull is built are copies of like elements' compounds, so a missing competing phase is likelier than usual.", "The ground state's two gaps alone don't show whether spin–orbit coupling has inverted the bands."], "values": {"band_gap_eV": 1.21, "gap_type": "indirect", "valence_top_at": "zone-boundary point k = (1, 0, −0.5)", "conduction_bottom_at": "near k = (0.56, 0.01, 0.1)", "least_direct_gap_eV": 1.45, "least_direct_gap_at": "near k = (0.58, 0, 0.08)", "band_gap_with_spin_orbit_eV": 0.98, "least_direct_gap_with_spin_orbit_eV": 1.24}, "structure": {"cell": {"a": 12.834, "b": 4.569, "c": 7.918, "beta": 95.71}, "sites": [["Cd", "4i", 0.0673, 0, 0.2886], ["Po", "4i", 0.3905, 0, 0.9175], ["I", "4i", 0.1484, 0, 0.6374]], "relaxed_in": "r²SCAN+rVV10", "starting_structure": "a guess, made by putting other elements into another crystal's structure, with its cell estimated from like compounds, by learned potentials and a fit to DFT's volumes"}, "ground_state": {"method": "r²SCAN+rVV10", "program": "dft", "energy_above_hull_meV_per_atom": 27, "band_gap_eV": 0.85, "band_gap_with_spin_orbit_eV": 0.7, "magnetic_order": "none"}, "run_times": {"this_property": ["HSE06 single point with band energies, 3 runs (6 atoms): from 27 s (30 k-points, bands at 6 k-points) to 55 s (45 k-points, bands at 7 k-points) on 16 vCPUs (Intel Xeon), summing to 2.2 min.", "HSE06+SOC single point with band energies (6 atoms, 45 k-points, bands at 4 k-points): 5.2 min on 32 vCPUs (Intel Xeon).", "Together these used 3.4 vCPU-hours."]}}